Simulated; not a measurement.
{"film": "amorphous In–Ga–Zn oxide (In:Ga:Zn = 5:1:6)", "defect": "one added Cl", "series": "Added Cl atoms in amorphous In–Ga–Zn oxide (In:Ga:Zn = 5:1:6), from site to site", "method": "Plane-wave PAW DFT in our DFT code, at the one k-point (¼, ¼, ¼) and at the film's own fixed lattice. r²SCAN found the structures, with the middle of a smooth cutoff at 330 eV in the searches and then at 540 eV. HSE06, DD-PBE0 and HISS are single points at those structures, at 510 eV. DD-PBE0 has 1/ε∞ = 0.256 of exact exchange, by the film's calculated ε∞, and HISS is a double range-separated hybrid. An even number of electrons was relaxed without spin, and then tested for a lower magnetic state in r²SCAN, but not in the hybrids. \"HSE06, relaxed\" is no single point, but has each structure converged again in HSE06. At each charge DFT relaxed starting structures about the site. Where a first round of those gave a form of the wanted sort, with an even number of electrons, a learned potential proposed more. The lowest form of that sort was taken, which needn't be the lowest in the cell. Where hops were searched, it then settled, step by step, into any lower minimum that it reaches with its charge kept, either over less than 0.2 eV or, if that minimum is no hop away, by a way no higher than its lowest hop. The film wasn't annealed about it. Only the ion Cl⁻ was searched, between the film's atoms or in the place of an O that it pushes out. The first starts lay within about 3.5 Å of the chosen O, and were followed wherever they relaxed to. A hop moves the defect by over 1.5 Å, or changes which anions are bonded to each other. It keeps its charge all the way, and in r²SCAN has a barrier back of at least 0.15 eV. Ways on which the charge leaves for a band weren't aimed at, and don't count. A move of under 2.5 Å counts only if the ion both loses a metal and gains one. Changing places with an O was hardly searched. A hop may only cross the void that it's in, and leaving that can take several times as much, so the lowest doesn't show how mobile it is. A hop's barrier is r²SCAN's highest saddle over the start, with no zero-point energy or correction for images. Where it has several, those within 0.1 eV of that one were tested too, and some lower ones, as where its prefactor is large. Its rate adds the waiting time over any of them that lengthens the wait by a quarter or more in some method. An untested one may still be the slowest. A rate is along that one way, and counts no time in any minimum but the start. A hop's end may fall further. A single hop may be undone, so these aren't the activation energies of diffusion. Climbing-image nudged elastic bands (NEBs) ran towards the likeliest neighbouring minima. A saddle was sought at each hump, and any that converged was relaxed down both sides, until saddles, or NEBs with no hump, joined the two ends, or a few rounds had run. The lowest hops found are given, with each sort of end in turn. Rates are from harmonic transition-state theory with quantum modes and no thermal expansion, times Skodje and Truhlar's tunnelling factor for a parabolic barrier. A prefactor is one saddle's rate divided by exp(−barrier/kT), so it includes the zero-point energy, which the barrier leaves out. Every method's rate has r²SCAN's prefactor, in which any other mode within 15 cm⁻¹ of zero counts as 15. The modes are the whole cell's, at the lower cutoff. Structures and charges are r²SCAN's. A way that was still unjoined after a few rounds of NEBs was dropped, unless those put it under every joined hop, in which case more were run. In, Ga and Zn count as bonded to O, F or N within 2.65, 2.35 and 2.5 Å, and to Cl within 0.35 more. Two anions are bonded within 2.1 Å, or 2.3 with Cl. A metal's count of O leaves out an added O₂. Its bond to O is broken or made if it passes that length by 0.15 Å on both sides.", "film's_making": "The film is modelled by 7 cubic, periodic and stoichiometric cells of 162 atoms, with no surface and no hydrogen of their own. A learned potential cooled each from a melt, at 10 K/ps from 1,900 to 700 K, at no pressure. 1 more of this film's cells was dropped for beginning to crystallise. r²SCAN relaxed the cells to zero pressure, though a cube keeps a shear stress of about 1 GPa, and aged them: it put a vacancy (neutral, and +2) or a proton at each O, or a hydride beside each metal atom, relaxed, undid that and relaxed again, and kept any form that was over 0.04 eV lower with no O–O or metal–metal bond. A wider search can still find lower ones. A sputtered or ALD film isn't made so, and its structure may differ.", "known_errors": "At 14 sites of seven such defects in two compositions, r²SCAN's search was repeated with about twice the starts and paths. Two, of F and Cl in an O's place, found lower starts and hadn't ended. Of the others' 14 lowest barriers, eight stayed within 0.05 eV, and six fell, by 3 to 23%, so a lower hop is often missed. Converged again in cells four times as large, in r²SCAN at the lower cutoff, 13 barriers moved by 0.06 eV (root mean square; 4% of their mean), and one of them by about 20%. Another, which moves 26 atoms, didn't converge there. At the same structures, 94 r²SCAN barriers, none of them O₂'s, differed in VASP by 0.05 eV (root mean square; 4% of their mean), and the oxide ion's by 9%. Against the RPA at the same structures, 131 barriers of F, Cl, N₂ and the oxide ion differed by 8% in r²SCAN, 4% in HSE06, 5% in DD-PBE0 and 14% in HISS (root mean squares, over their mean of 1.3 eV). These defects' prefactors weren't tested, and nor was the harmonic approximation.", "lab_check": "We know of no measured barrier or rate that is surely this defect's, so these values are unchecked.", "cell": {"atoms": "In30 Ga6 Zn36 O90", "side_Å": 12.75, "film's_density_g/cm³": 6.14}, "site": "cell 6, site 130, an O that was chosen at random, apart from its cell's others", "charges": [{"charge": "−1", "start": {"it_is": "a chloride ion", "its_anions": [{"atom": "Cl", "its_metals_(and_how_many_O_each_has)": "Zn at 2.33 Å (4 O), Zn at 2.47 Å (4 O), Zn at 2.65 Å (4 O)", "Bader_charge_e": -0.69}]}, "search": "21 relaxations at neighbouring places, 36 NEBs and 26 saddles, some of which may be the same", "hops": [{"hop": "Cl moves to another place", "its_move_Å": 2.22, "its_metals": {"kept": "Zn", "lost": "Zn2", "gained": "In"}, "saddles_on_the_way": 6, "film's_change": {"furthest_move": "O by 2.54 Å", "move_over_0.5_Å": "8 O, 1 Cl, 7 Zn and 2 In", "bonds_broken": "2 In–O and 6 Zn–O", "bonds_made": "3 In–O, 1 Ga–O and 9 Zn–O"}, "saddle": {"its_unstable_mode_moves_most": "O", "its_anions": [{"atom": "Cl", "its_metals_(and_how_many_O_each_has)": "Zn at 2.20 Å (3 O), In at 2.49 Å (4 O)", "Bader_charge_e": -0.63}], "moving_O's_metals": "Zn at 1.88 Å (5 O), Zn at 1.93 Å (5 O), In at 2.03 Å (5 O)", "atoms_within_3.5_Å_of_the_moving_O_xyz": "O 0.00 0.00 0.00; Zn -0.92 0.14 -1.63; Zn -0.56 1.63 0.88; In 1.47 -0.63 1.25; O -1.79 1.78 -0.68; O 0.53 0.83 2.45; O 0.82 0.58 -2.62; Zn 2.20 1.17 -1.36; O 2.00 -2.16 -0.30; Cl -1.43 -2.56 0.59; O 3.06 0.34 0.19; O -0.27 -2.17 -2.25; O -2.35 0.96 2.35", "imaginary_wavenumber_cm⁻¹": 104}, "end": {"it_is": "a chloride ion", "its_anions": [{"atom": "Cl", "its_metals_(and_how_many_O_each_has)": "Zn at 2.26 Å (3 O), In at 2.47 Å (4 O)", "Bader_charge_e": -0.63}]}, "end_over_the_start_eV": {"r²SCAN": 1.7, "HSE06": 1.78, "DD-PBE0": 1.8, "HISS": 2.0, "HSE06, relaxed": 1.76}, "barrier_eV": {"r²SCAN": 2.05, "HSE06": 2.11, "DD-PBE0": 2.12, "HISS": 2.25, "HSE06, relaxed": 2.09}, "barrier's_range_across_methods": {"eV": 0.2, "percent_of_their_mean": 10}, "zero-point_change_eV": -0.02, "other_saddles_that_slow_it": [{"over_r²SCAN's_highest_eV": {"r²SCAN": -0.05, "HSE06": 0.03, "DD-PBE0": 0.03, "HISS": 0.12}, "imaginary_wavenumber_cm⁻¹": 101, "zero-point_change_eV": -0.09, "prefactor_THz": {"100 °C": 870.0, "250 °C": 680.0, "400 °C": 610.0}}], "rates": {"100 °C": {"prefactor_THz": 74.0, "log10_of_the_rate_per_second": {"r²SCAN": -13.8, "HSE06": -14.7, "DD-PBE0": -14.9, "HISS": -17.2, "HSE06, relaxed": -14.4}, "range_in_decades": 3.4}, "250 °C": {"prefactor_THz": 75.0, "log10_of_the_rate_per_second": {"r²SCAN": -5.9, "HSE06": -6.5, "DD-PBE0": -6.7, "HISS": -8.2, "HSE06, relaxed": -6.3}, "range_in_decades": 2.4}, "400 °C": {"prefactor_THz": 75.0, "log10_of_the_rate_per_second": {"r²SCAN": -1.5, "HSE06": -2.0, "DD-PBE0": -2.1, "HISS": -3.3, "HSE06, relaxed": -1.8}, "range_in_decades": 1.8}}, "notes": ["Its rates count the other saddle given too, while the barrier and the prefactor beside them are those of r²SCAN's highest alone. A height over it is from single points at both saddles, as the search left them, with spin tested only at a narrow gap. Relaxed HSE06 takes HSE06's.", "Much of the cell rearranges on the way, so its barrier and prefactor may depend strongly on the cell's size."]}, {"hop": "Cl moves to another place", "its_move_Å": 3.87, "its_metals": {"kept": "Zn", "lost": "Zn2", "gained": "In3Zn"}, "saddles_on_the_way": 3, "film's_change": {"furthest_move": "Cl by 3.87 Å", "move_over_0.5_Å": "1 Cl, 3 O, 3 Zn, 1 In and 1 Ga", "bonds_broken": "1 In–O, 1 Ga–O and 2 Zn–O", "bonds_made": "3 In–O, 1 Ga–O and 3 Zn–O"}, "saddle": {"its_unstable_mode_moves_most": "O", "its_anions": [{"atom": "Cl", "its_metals_(and_how_many_O_each_has)": "In at 2.44 Å (4 O), Zn at 2.55 Å (4 O), Zn at 2.58 Å (5 O)", "Bader_charge_e": -0.67}], "moving_O's_metals": "Zn at 1.91 Å (5 O), In at 2.08 Å (5 O), In at 2.23 Å (6 O)", "atoms_within_3.5_Å_of_the_moving_O_xyz": "O 0.00 0.00 0.00; Zn 0.01 -0.74 -1.76; In -1.02 -1.35 1.22; In 0.19 1.66 1.48; O -1.36 0.44 2.18; O 1.62 -2.00 -0.92; Zn -2.53 0.26 -1.23; O 2.13 0.70 1.81; In 2.36 -1.32 1.18; O 0.32 2.94 -0.21; O 1.42 0.46 -2.60; O -2.60 -1.55 -0.23; O 0.67 -1.70 2.54; O -1.49 0.32 -2.89; Zn 2.84 -0.68 -1.77; In 1.59 2.45 -1.87", "imaginary_wavenumber_cm⁻¹": 100}, "end": {"it_is": "a chloride ion", "its_anions": [{"atom": "Cl", "its_metals_(and_how_many_O_each_has)": "In at 2.48 Å (4 O), Zn at 2.63 Å (4 O), Zn at 2.69 Å (5 O), In at 2.88 Å (5 O), In at 3.00 Å (5 O)", "Bader_charge_e": -0.67}]}, "end_over_the_start_eV": {"r²SCAN": 1.42, "HSE06": 1.37, "DD-PBE0": 1.38, "HISS": 1.35, "HSE06, relaxed": 1.36}, "barrier_eV": {"r²SCAN": 2.22, "HSE06": 2.35, "DD-PBE0": 2.37, "HISS": 2.63, "HSE06, relaxed": 2.35}, "barrier's_range_across_methods": {"eV": 0.41, "percent_of_their_mean": 17}, "zero-point_change_eV": -0.07, "rates": {"100 °C": {"prefactor_THz": 59.0, "log10_of_the_rate_per_second": {"r²SCAN": -16.2, "HSE06": -18.0, "DD-PBE0": -18.2, "HISS": -21.7, "HSE06, relaxed": -18.0}, "range_in_decades": 5.5}, "250 °C": {"prefactor_THz": 44.0, "log10_of_the_rate_per_second": {"r²SCAN": -7.7, "HSE06": -9.0, "DD-PBE0": -9.2, "HISS": -11.7, "HSE06, relaxed": -9.0}, "range_in_decades": 3.9}, "400 °C": {"prefactor_THz": 39.0, "log10_of_the_rate_per_second": {"r²SCAN": -3.0, "HSE06": -4.0, "DD-PBE0": -4.1, "HISS": -6.1, "HSE06, relaxed": -4.0}, "range_in_decades": 3.1}}}], "barriers_of_the_other_hops_that_were_found,_in_r²SCAN_at_the_lower_cutoff_eV": [2.47, 2.86]}], "note_on_the_runs": "A run of rough relaxations has up to four, with the time of all and the steps of the longest.", "run_times": ["rough r²SCAN relaxations of a search, in our DFT code, 6 runs (163 atoms): 108 to 2,714 s each on 4 vCPUs (AMD EPYC, Intel Xeon).", "rough r²SCAN bands, with their saddles and descents, in our DFT code, 36 runs (163 atoms): 165 to 10,375 s each on 4 vCPUs (AMD EPYC, Intel Xeon).", "r²SCAN saddle search and single point, in our DFT code, 2 runs (163 atoms): 203 to 309 s each on 8 vCPUs (AMD EPYC).", "single points in HSE06, DD-PBE0, HISS, with the search for lower states, in our DFT code, 4 runs (163 atoms): 43 to 55 s each on one H100.", "HSE06 saddle search and single point, in our DFT code, 2 runs (163 atoms): 29 to 30 s each on one H100.", "r²SCAN relaxation and single point, in our DFT code, 2 runs (163 atoms): 191 to 263 s each on 8 vCPUs (AMD EPYC, Intel Xeon).", "HSE06 relaxation and single point, in our DFT code, 2 runs (163 atoms): 23 to 30 s each on one H100.", "the whole cell's rough r²SCAN force constants, by finite differences, in our DFT code, 4 runs (163 atoms): 161 to 205 s each on one H100.", "single points in r²SCAN, HSE06, DD-PBE0, HISS, with the search for lower states, in our DFT code, 3 runs (163 atoms): 43 to 107 s each on one H100."]}